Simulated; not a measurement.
{"material": "P6₃/mmc CrSb(0001) on P2₁/c CaTiSiO₅(100)", "family": "metals on semiconductors and insulators", "design": {"substrate": "CaTiSiO5", "film": "CrSb", "fit": 1}, "method": "One abrupt interface between two stoichiometric slabs in vacuum, at 0 K, with the film strained to the substrate. Indices are on the axes of each space group's standard setting. Each crystal was relaxed beforehand in r²SCAN+rVV10 in VASP. The learned potential PET-MAD ranked its faces and endings, and with D3 chose the arrangement, and but for magnetic metals and some other magnets set the film's thinning and inner displacements and each slab's far face, which DFT holds as they are. r²SCAN+rVV10 in our DFT code (PAW, 480 eV, dipole correction) relaxed up to 6 Å on each side of the interface, and the same atoms of each slab alone, for up to three pairs of endings. The values are those of the pair with the highest work of separation less the cost of its two cuts, which is the potential's less what the bare slabs gain in DFT. Band edges are those of the unstrained bulk crystals in HSE06, plus any spin–orbit shift from r²SCAN in VASP, lined up by the atoms' potentials in each slab's middle, and followed to the interface along any field there.", "check_against_measurements": {"summary": "The barriers were compared with published measurements on 249 pairs, whatever face was measured and with a pair's two barriers related by its measured gap, and were 0.45 eV off for electrons and 0.53 for holes (root mean square), with the largest misses on wide gaps. Their differences between two substrates under one metal beat predicting none, though for electrons only narrowly without the gaps of over 5 eV, but those between two metals on one substrate didn't: they were 0.44 eV off against 0.38, though 70% of those measured at 0.2 eV or more had the right sign. The works were compared with those of 62 pairs, mostly from liquid drops on ceramics or glass and then raised by 28% (the median by which the solid metals' calculated surface energies exceed their liquids' measured surface tensions), and were 0.76 J/m² too high on average, most of all on nitrides, SiC and diamond, and their differences were worse than predicting none (1.04 against 0.54 J/m²). The dipole is unchecked. Where two metals' barriers were calculated to differ by 0.65 eV or more, the measured difference was typically a third of that, so a ranking of metals is the calculation's, and may not hold in real contacts. The 25 electron barriers that were calculated at 0.6 eV or less, with 1.5 eV or more for holes, were 0.5 eV too low on average. About a fifth of the library was added after this comparison: most of its magnets, ordered alloys and semimetals, every crystal of over 24 atoms, and those with Pr, Nd or a noble gas. Eleven electron barriers with those metals, seven of them Cr's, were then 0.77 eV off, or 0.43 without Cr on BN, which was 2.2 eV too low. Three more were stopped unfinished.", "properties": {"electron barrier": {"bar": "missed, with an error in a change of substrate of 0.63 eV, against a bar of 0.40 and 1.31 for predicting no change", "least_change_taken_as_resolved": "0.65 eV"}, "hole barrier": {"bar": "missed, with an error in a change of substrate of 0.80 eV, against a bar of 0.40 and 1.71 for predicting no change", "least_change_taken_as_resolved": "0.8 eV"}}, "failed": {"a barrier's change between two metals on one substrate": "an error of 0.44 eV, against a bar of 0.40 and 0.38 for predicting no change", "work of separation": "an error in a change of 1.04 J/m², against a bar of 0.45 and 0.54 for predicting no change"}}, "known_limit": "Against measurements of liquid metals on crystals with a gap, this method's works of separation did worse than predicting no change. They are those of ideal, clean faces, and can be many times the measured ones, above all on diamond, SiC and nitrides.", "warnings": ["r²SCAN often makes a magnetic metal's moments too large, as it may CrSb's.", "Only those faces of CaTiSiO₅ that have small cells were tried, so it may have one of lower energy.", "Nothing tests how far the two crystals would react in time, or whether this interface could be grown. Other faces, endings or oxygen contents can give very different values."], "caution": "Some of these results are doubtful; see the notes after them.", "substrate": {"formula": "CaTiSiO5", "space_group": "P2_1/c", "lattice_lengths_A": [6.542, 8.702, 7.012], "face": "(100)", "cells_in_the_ending": 1, "outer_planes_before_relaxing": "O₂, O₂ at 0.5 Å, Ca₂Ti₂Si₂O₂ at 1.1 Å, O₂ at 1.7 Å", "on_the_relaxed_bare_face": "each element's outermost atom lies at a depth of 0.0 Å for O, 0.7 Å for Ca, 1.0 Å for Si and 1.0 Å for Ti", "hse06_gap_eV": 4.74, "r2scan_rvv10_gap_without_spin_orbit_coupling_eV": 3.5, "spin_orbit_coupling_included": false, "bare_ionisation_energy_eV": 8.19, "bare_electron_affinity_eV": 3.45}, "film": {"formula": "CrSb", "space_group": "P6_3/mmc", "lattice_lengths_A": [4.161, 4.161, 5.501], "face": "(0001)", "cells_in_the_ending": 1, "outer_planes_before_relaxing": "Cr, Sb at 1.4 Å, Cr at 2.8 Å", "on_the_relaxed_bare_face": "each element's outermost atom lies at a depth of 0.0 Å for Cr and 1.2 Å for Sb", "space_group_note": "The group is that without the spins. The cell was relaxed in a magnetic order of lower symmetry.", "note": "The lattice lengths are the unstrained crystal's, and the bare levels the strained film's.", "bare_work_function_eV": 3.39}, "fit": "4 cells of CrSb(0001) on 1 of CaTiSiO₅(100), with [1-100] along [001], in 61.0 Å² and 168 atoms; the film is strained by +4.6% and −2.7% in the plane and −1.0% along its normal", "values": {"electron_barrier_eV": 0.48, "hole_barrier_eV": 4.25, "work_of_separation_J_per_m2": 1.39, "shortest_distance_across_A": 1.97, "interface_dipole_eV": -0.55}, "standard_errors": {"electron_barrier_eV": 0.2, "hole_barrier_eV": 0.2, "interface_dipole_eV": 0.2}, "definitions": {"electron_barrier_eV": "The substrate's conduction edge less the Fermi level.", "hole_barrier_eV": "The Fermi level less the substrate's valence edge.", "work_of_separation_J_per_m2": "The energy to part the interface into two relaxed slabs, with the film still strained.", "shortest_distance_across_A": "The shortest distance between an atom of the substrate and one of the film.", "interface_dipole_eV": "How far joining raises the film's levels against the substrate's, from where a common vacuum level puts them.", "standard_errors": "Rough allowances for tied endings, a field in a slab, charge in r²SCAN's bands or a semimetal's gap on the k-mesh. They aren't statistical, and leave out the method's own error."}, "search": ["the learned potential PET-MAD, with D3's dispersion, relaxed 64 placings of 4 pairs of endings, and has a work of separation of 2.30 J/m² for this one", "CaTiSiO₅ ends, before relaxing and in one cell of its face, in O₂, O₂ at 0.5 Å, Ca₂Ti₂Si₂O₂ at 1.1 Å, O₂ at 1.7 Å", "CrSb ends, before relaxing and in one cell of its face, in Cr, Sb at 1.4 Å, Cr at 2.8 Å", "the potential has no spin, and was given V in place of Cr", "in the search, magnetic CrSb kept its bulk's structure throughout"], "other_endings": ["in the same DFT with CaTiSiO₅ ending in another arrangement of the same planes, which ranks 0.00 J/m² behind: electron barrier 0.48 eV, hole barrier 4.26 eV, dipole −0.56 eV and work of separation 1.39 J/m², with a bare ionisation energy of 8.20 eV for CaTiSiO₅ and Cr–O nearest across (its joined cell's furthest atom, of O, moved 0.63 Å; less sure, for charge in r²SCAN's own bands)", "another pair of endings ties with the first, in this ranking or in the potential's alone, so its values could have come first"], "bonding": "shortest distance across 1.97 Å (Cr–O, the film's atom first); contacts within 1.17 times their covalent radii and 0.7 Å of both atoms' shortest: Cr–O 9.8 per nm² at 1.97–2.15 Å, Cr–Ti 3.3 per nm² at 2.75 Å", "magnetism": ["bulk CrSb is antiferromagnetic, with 3.4 µB on Cr, which came lowest from 6 collinear starts in VASP's r²SCAN before it was relaxed, by 107 meV for each magnetic atom; longer and non-collinear orders weren't tried, and the real crystal's may differ", "in our DFT code's spheres, which differ from VASP's, its magnetic atoms nearest the interface have 3.0 µB on Cr, against 3.9 µB on Cr at the bare face; inside the slab they have 3.2 µB on Cr", "CrSb's cells are counted as magnetic ones, and its slab's moments needn't cancel", "with spins started as in the bulk, the joined cell has 12.0 µB, and its parts 16.0"], "moments_of_the_structures_atoms_bohr_magnetons": [0.0, 0.0, 0.0, 0.0, 0.0, 0.0, 0.0, -0.0, -0.0, -0.0, 0.0, 0.0, 0.0, 0.0, -0.0, -0.0, 0.0, 0.0, 0.0, 0.0, 0.0, 0.0, 0.0, 0.0, -0.0, 0.0, 0.0, 0.0, 0.0, 0.0, 0.0, -0.0, -0.0, -0.0, 0.0, 0.0, -0.0, -0.0, 0.0, 0.0, 0.0, 0.0, -0.0, -0.0, 0.0, 0.0, -0.0, -0.0, 0.0, 0.0, -0.0, -0.0, -0.0, -0.0, -0.0, -0.0, -0.0, -0.0, 0.0, 0.0, 0.0, 0.0, 0.0, 0.0, 0.0, 0.0, 0.0, 0.0, 0.0, 0.0, -0.0, -0.0, -0.0, -0.0, -0.0, -0.0, -0.0, -0.0, -0.0, -0.0, 0.0, 0.0, -0.0, -0.0, -0.0, -0.0, -0.0, -0.0, -0.0, -0.0, 0.0, 0.0, 0.0, 0.0, -0.0, -0.0, 0.0, 0.0, 0.0, 0.0, 0.0, 0.0, -0.0, -0.0, -0.01, -0.01, -0.0, -0.0, -0.0, -0.0, -0.0, -0.0, -0.0, -0.0, -0.01, -0.01, 0.0, 0.0, 0.01, 0.01, -0.54, -0.54, 0.02, 0.02, 0.0, 0.0, 0.02, 0.02, -0.27, 3.17, 0.03, -3.24, -0.02, 3.21, -0.0, -3.16, -0.03, 3.02, -0.27, 3.17, 0.03, -3.24, -0.02, 3.2, 0.01, -2.96, -0.03, 2.96, -0.27, 3.17, 0.03, -3.24, -0.02, 3.21, -0.0, -3.16, -0.03, 3.02, -0.27, 3.17, 0.03, -3.24, -0.02, 3.2, 0.01, -2.96, -0.03, 2.96], "structure": {"cell_A": [[7.012, 0.0, 0.0], [0.0, 8.702, 0.0], [0.0, 0.0, 50.4]], "symbols": "O O O O O O Ca Ca Ti Ti Si Si O O O O O O O O Si Si Ti Ti Ca Ca O O O O O O O O O O O O Ca Ca Ti Ti Si Si O O O O O O O O Si Si Ca Ca Ti Ti O O O O O O O O O O O O Ca Ca Ti Ti Si Si O O O O O O O O Si Si Ca Ca Ti Ti O O O O O O O O O O O O Ca Ca Ti Ti Si Si O O O O O O O O Si Si Ca Ca Ti Ti O O O O O O Sb Cr Sb Cr Sb Cr Sb Cr Sb Cr Sb Cr Sb Cr Sb Cr Sb Cr Sb Cr Sb Cr Sb Cr Sb Cr Sb Cr Sb Cr Sb Cr Sb Cr Sb Cr Sb Cr Sb Cr", "substrate_atoms": 128, "positions_from_the_learned_potential_A": [[3.71, 2.79, 6.89], [0.2, 1.56, 6.89], [2.37, 8.45, 7.33], [5.87, 4.6, 7.33], [4.67, 7.09, 7.43], [1.17, 5.97, 7.43], [1.31, 3.52, 7.61], [4.82, 0.83, 7.61], [2.82, 6.72, 7.95], [6.33, 6.34, 7.95], [4.53, 3.77, 7.84], [1.03, 0.58, 7.84], [6.96, 8.19, 8.45], [3.45, 4.87, 8.44], [5.18, 2.78, 9.0], [1.67, 1.57, 9.0], [6.14, 5.95, 9.74], [2.63, 7.11, 9.74], [4.49, 0.31, 10.16], [0.98, 4.04, 10.16], [6.8, 4.91, 10.85], [3.29, 8.15, 10.85], [1.52, 2.19, 10.79], [5.03, 2.16, 10.79], [3.28, 5.02, 10.84], [6.79, 8.03, 10.84], [6.76, 1.56, 10.88], [3.25, 2.79, 10.88], [2.07, 0.33, 11.45], [5.58, 4.02, 11.45], [0.41, 5.95, 11.93], [3.92, 7.1, 11.93], [1.29, 2.75, 12.72], [4.8, 1.6, 12.72], [6.66, 8.37, 13.2], [3.15, 4.68, 13.2], [1.95, 7.15, 13.82], [5.46, 5.91, 13.82], [5.47, 3.65, 13.82], [1.97, 0.7, 13.82], [0.2, 6.53, 13.82], [3.71, 6.52, 13.82], [1.95, 3.76, 13.82], [5.46, 0.59, 13.82], [4.26, 8.37, 14.44], [0.75, 4.68, 14.44], [2.6, 2.75, 14.93], [6.11, 1.6, 14.93], [3.49, 5.95, 15.71], [6.99, 7.1, 15.71], [1.84, 0.33, 16.2], [5.34, 4.02, 16.2], [4.14, 4.95, 16.82], [0.64, 8.11, 16.82], [0.62, 5.05, 16.82], [4.13, 8.0, 16.82], [5.89, 2.17, 16.82], [2.38, 2.18, 16.82], [4.14, 1.56, 16.82], [0.63, 2.79, 16.82], [6.45, 0.33, 17.44], [2.94, 4.02, 17.44], [4.8, 5.95, 17.92], [1.3, 7.1, 17.92], [5.68, 2.75, 18.71], [2.17, 1.6, 18.71], [4.03, 8.37, 19.2], [0.53, 4.68, 19.2], [6.34, 7.15, 19.81], [2.84, 5.91, 19.81], [2.85, 3.65, 19.81], [6.36, 0.7, 19.81], [4.6, 6.53, 19.81], [1.09, 6.52, 19.81], [6.34, 3.76, 19.82], [2.83, 0.59, 19.82], [1.64, 8.37, 20.44], [5.14, 4.68, 20.44], [6.99, 2.75, 20.93], [3.49, 1.6, 20.93], [0.87, 5.95, 21.7], [4.37, 7.1, 21.7], [6.23, 0.33, 22.19], [2.72, 4.02, 22.19], [1.52, 4.95, 22.81], [5.03, 8.11, 22.81], [5.01, 5.05, 22.82], [1.51, 8.0, 22.82], [3.27, 2.17, 22.82], [6.77, 2.18, 22.82], [1.52, 1.56, 22.82], [5.02, 2.79, 22.82], [3.83, 0.33, 23.43], [0.32, 4.02, 23.43], [2.18, 5.95, 23.92], [5.69, 7.1, 23.92], [3.07, 2.73, 24.79], [6.58, 1.62, 24.79], [1.39, 8.36, 25.17], [4.9, 4.69, 25.17], [3.72, 7.16, 25.86], [0.21, 5.89, 25.87], [0.39, 3.61, 25.78], [3.89, 0.74, 25.78], [1.99, 6.58, 25.74], [5.49, 6.47, 25.74], [3.74, 3.77, 25.86], [0.23, 0.58, 25.86], [6.03, 8.35, 26.44], [2.52, 4.71, 26.44], [4.38, 2.88, 27.06], [0.88, 1.47, 27.06], [5.18, 5.84, 27.65], [1.68, 7.21, 27.65], [3.56, 0.57, 28.11], [0.06, 3.79, 28.1], [5.95, 4.83, 28.65], [2.44, 8.22, 28.65], [2.68, 5.14, 28.69], [6.16, 7.92, 28.7], [0.87, 2.17, 28.97], [4.37, 2.18, 28.97], [6.05, 1.47, 29.49], [2.55, 2.89, 29.49], [1.29, 0.27, 29.54], [4.8, 4.08, 29.55], [6.89, 5.88, 29.51], [3.4, 7.18, 29.51], [1.26, 3.27, 43.51], [0.09, 1.1, 42.15], [2.43, 1.1, 40.78], [0.09, 1.1, 39.42], [1.26, 3.27, 38.06], [0.09, 1.1, 36.7], [2.43, 1.1, 35.34], [0.09, 1.1, 33.98], [1.26, 3.27, 32.62], [0.09, 1.1, 31.26], [1.26, 7.62, 43.51], [0.09, 5.45, 42.15], [2.43, 5.45, 40.78], [0.09, 5.45, 39.42], [1.26, 7.62, 38.06], [0.09, 5.45, 36.7], [2.43, 5.45, 35.34], [0.09, 5.45, 33.98], [1.26, 7.62, 32.62], [0.09, 5.45, 31.26], [4.77, 5.45, 43.51], [3.6, 3.27, 42.15], [5.93, 3.27, 40.78], [3.6, 3.27, 39.42], [4.77, 5.45, 38.06], [3.6, 3.27, 36.7], [5.93, 3.27, 35.34], [3.6, 3.27, 33.98], [4.77, 5.45, 32.62], [3.6, 3.27, 31.26], [4.77, 1.1, 43.51], [3.6, 7.62, 42.15], [5.93, 7.62, 40.78], [3.6, 7.62, 39.42], [4.77, 1.1, 38.06], [3.6, 7.62, 36.7], [5.93, 7.62, 35.34], [3.6, 7.62, 33.98], [4.77, 1.1, 32.62], [3.6, 7.62, 31.26]], "relaxed_positions_A": [[3.71, 2.79, 6.89], [0.2, 1.56, 6.89], [2.37, 8.45, 7.33], [5.87, 4.6, 7.33], [4.67, 7.09, 7.43], [1.17, 5.97, 7.43], [1.31, 3.52, 7.61], [4.82, 0.83, 7.61], [2.82, 6.72, 7.95], [6.33, 6.34, 7.95], [4.53, 3.77, 7.84], [1.03, 0.58, 7.84], [6.96, 8.19, 8.45], [3.45, 4.87, 8.44], [5.18, 2.78, 9.0], [1.67, 1.57, 9.0], [6.14, 5.95, 9.74], [2.63, 7.11, 9.74], [4.49, 0.31, 10.16], [0.98, 4.04, 10.16], [6.8, 4.91, 10.85], [3.29, 8.15, 10.85], [1.52, 2.19, 10.79], [5.03, 2.16, 10.79], [3.28, 5.02, 10.84], [6.79, 8.03, 10.84], [6.76, 1.56, 10.88], [3.25, 2.79, 10.88], [2.07, 0.33, 11.45], [5.58, 4.02, 11.45], [0.41, 5.95, 11.93], [3.92, 7.1, 11.93], [1.29, 2.75, 12.72], [4.8, 1.6, 12.72], [6.66, 8.37, 13.2], [3.15, 4.68, 13.2], [1.95, 7.15, 13.82], [5.46, 5.91, 13.82], [5.47, 3.65, 13.82], [1.97, 0.7, 13.82], [0.2, 6.53, 13.82], [3.71, 6.52, 13.82], [1.95, 3.76, 13.82], [5.46, 0.59, 13.82], [4.26, 8.37, 14.44], [0.75, 4.68, 14.44], [2.6, 2.75, 14.93], [6.11, 1.6, 14.93], [3.49, 5.95, 15.71], [6.99, 7.1, 15.71], [1.84, 0.33, 16.2], [5.34, 4.02, 16.2], [4.14, 4.95, 16.82], [0.64, 8.11, 16.82], [0.62, 5.05, 16.82], [4.13, 8.0, 16.82], [5.89, 2.17, 16.82], [2.38, 2.18, 16.82], [4.14, 1.56, 16.82], [0.63, 2.79, 16.82], [6.45, 0.33, 17.44], [2.94, 4.02, 17.44], [4.8, 5.95, 17.92], [1.3, 7.1, 17.92], [5.68, 2.75, 18.71], [2.17, 1.6, 18.71], [4.03, 8.37, 19.2], [0.53, 4.68, 19.2], [6.34, 7.15, 19.81], [2.84, 5.91, 19.81], [2.85, 3.65, 19.81], [6.36, 0.7, 19.81], [4.6, 6.53, 19.81], [1.09, 6.52, 19.81], [6.34, 3.76, 19.82], [2.83, 0.59, 19.82], [1.64, 8.37, 20.44], [5.14, 4.68, 20.44], [6.99, 2.75, 20.93], [3.49, 1.6, 20.93], [0.87, 5.95, 21.7], [4.37, 7.1, 21.7], [6.23, 0.33, 22.19], [2.72, 4.02, 22.19], [1.52, 4.95, 22.81], [5.03, 8.11, 22.81], [5.01, 5.05, 22.82], [1.51, 8.0, 22.82], [3.27, 2.17, 22.82], [6.77, 2.18, 22.82], [1.52, 1.56, 22.82], [5.02, 2.79, 22.82], [3.83, 0.33, 23.43], [0.32, 4.02, 23.43], [2.18, 5.95, 23.92], [5.69, 7.1, 23.92], [3.07, 2.74, 24.73], [6.58, 1.62, 24.73], [1.4, 8.37, 25.17], [4.9, 4.68, 25.16], [3.72, 7.15, 25.8], [0.22, 5.9, 25.8], [0.28, 3.64, 25.82], [3.79, 0.72, 25.82], [1.97, 6.57, 25.79], [5.47, 6.49, 25.79], [3.73, 3.76, 25.83], [0.22, 0.59, 25.83], [6.02, 8.38, 26.44], [2.51, 4.68, 26.44], [4.38, 2.8, 26.97], [0.87, 1.55, 26.97], [5.24, 5.9, 27.64], [1.74, 7.15, 27.64], [3.57, 0.43, 28.16], [0.07, 3.93, 28.17], [5.94, 4.93, 28.76], [2.43, 8.12, 28.76], [2.42, 5.13, 28.73], [5.9, 7.92, 28.74], [0.81, 2.17, 28.86], [4.31, 2.18, 28.86], [6.0, 1.51, 29.42], [2.5, 2.85, 29.42], [1.2, 0.22, 29.49], [4.71, 4.13, 29.49], [6.75, 6.0, 29.69], [3.25, 7.07, 29.69], [1.14, 3.26, 43.64], [-0.03, 1.09, 42.27], [2.31, 1.09, 40.91], [-0.03, 1.09, 39.55], [1.14, 3.26, 38.19], [-0.03, 1.09, 36.83], [2.35, 1.1, 35.44], [-0.04, 1.14, 34.03], [1.09, 3.24, 32.54], [-0.01, 0.88, 31.15], [1.14, 7.62, 43.64], [-0.03, 5.44, 42.27], [2.31, 5.44, 40.91], [-0.03, 5.44, 39.55], [1.14, 7.62, 38.19], [-0.03, 5.44, 36.83], [2.39, 5.41, 35.44], [-0.01, 5.41, 34.15], [1.08, 7.66, 32.83], [-0.0, 5.53, 31.59], [4.65, 5.44, 43.64], [3.48, 3.26, 42.27], [5.81, 3.26, 40.91], [3.48, 3.26, 39.55], [4.65, 5.44, 38.19], [3.48, 3.26, 36.83], [5.86, 3.25, 35.44], [3.47, 3.21, 34.03], [4.59, 5.39, 32.83], [3.5, 3.48, 31.15], [4.65, 1.09, 43.64], [3.48, 7.62, 42.27], [5.81, 7.62, 40.91], [3.48, 7.62, 39.55], [4.65, 1.09, 38.19], [3.48, 7.62, 36.83], [5.89, 7.64, 35.44], [3.5, 7.64, 34.16], [4.59, 1.11, 32.54], [3.5, 7.52, 31.59]], "largest_force_eV_per_A": 0.059}, "notes_on_the_results": {"warnings": ["The Fermi level has reached r²SCAN's own conduction band, whose carriers hold it back, so the barriers are less sure. The edges are read just behind the relaxed atoms."]}, "run_times": ["structure search with the learned potential PET-MAD and D3 (168 atoms): 564 s on 16 vCPUs (AMD EPYC).", "r²SCAN+rVV10 potentials and edges of a bulk crystal in our DFT code (32 atoms): 12 s on 16 vCPUs (AMD EPYC).", "HSE06 band edges of a bulk crystal in our DFT code (32 atoms): 13 s on 60 vCPUs (AMD EPYC).", "r²SCAN+rVV10 relaxation of a slab in our DFT code, 6 runs (40 to 168 atoms): 90 to 3,707 s each on 16 vCPUs (Intel Xeon).", "r²SCAN+rVV10 single point of a slab in our DFT code, 2 runs (168 atoms): 996 to 1,004 s each on 60 vCPUs (Intel Xeon).", "r²SCAN+rVV10 single point of a slab in our DFT code, 3 runs (40 to 128 atoms): 59 to 224 s each on 16 vCPUs (Intel Xeon)."]}